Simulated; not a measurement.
{"formula": "LiTi2(AsO4)3", "space_group": "R-3c", "property": "band gap", "method": {"name": "HSE06, without phonons or spin–orbit coupling, but for the values that name the coupling", "program": "dft"}, "structure": {"cell": {"a": 8.893, "c": 21.11}, "sites": [["Li", "6b", 0, 0, 0], ["Ti", "12c", 0, 0, 0.1388], ["As", "18e", 0.2918, 0, 0.25], ["O", "36f", 0.0004, 0.1821, 0.3147], ["O", "36f", 0.0213, 0.1779, 0.9236]], "relaxed_in": "r²SCAN", "starting_structure": "a guess, made by putting other elements into another crystal's structure, and relaxing or resizing it with learned potentials"}, "values": {"band_gap_eV": 4.28, "gap_type": "direct", "valence_top_at": "Γ", "conduction_bottom_at": "Γ", "least_direct_gap_eV": 4.28, "band_gap_with_spin_orbit_eV": 4.28}, "ground_state": {"method": "r²SCAN", "program": "dft", "energy_above_hull_meV_per_atom": 0, "band_gap_eV": 2.95, "magnetic_order": "none"}, "notes_on_the_results": {"notes": ["Spin–orbit coupling doesn't change the gap in r²SCAN on this structure, and so is taken not to change HSE06's."], "on_the_method": {"known_error": "In our tests on 35 oxides of early transition metals to which it gave over 4 eV, HSE06's gap was always wider than the measured one, mostly an edge of absorption, by 1.0 eV on average."}}, "run_times": {"this_property": ["HSE06 single point with band energies (36 atoms, 3×3×3 k-mesh, bands at 3 k-points): 64 s on 16 vCPUs (Intel Xeon).", "r²SCAN+SOC single point with band energies (36 atoms, 3×3×3 k-mesh, with a search for the band edges over many further k-points): 30 s on 16 vCPUs (Intel Xeon).", "Together these used 25 vCPU-minutes.", "Of these, the runs added for a study of the band edges with spin–orbit coupling (methods run: r²SCAN+SOC) used 8.0 vCPU-minutes.", "A calculation may also rest on runs that weren't added for it."]}}